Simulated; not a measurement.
{"formula": "Ce2AgO2Se2", "space_group": "P-4m2", "property": "magnetic ground state among collinear orders", "method": {"name": "r²SCAN", "program": "dft", "known_error": "On compounds of Ce, Yb and the actinides in our tests, it told rightly whether a magnet has a net moment or is an antiferromagnet in 29 of 41, and gave moments to 30 of 43 that have no magnetic order. Its competing phases and elements may have used any of our builds. Put on one zero, their energies agreed within 0.13 meV per atom in nine of ten, but about one magnetic run in fifty ended in another state."}, "notes": ["The moments are spins alone, and a site's is that within a sphere whose radius is about 0.4 of its atom's shortest bond.", "A label such as O1 counts that element's sites, in the structure's order.", "The polarisation is averaged over about 0.1 eV.", "r²SCAN leaves the 4f electron of trivalent Ce at the Fermi level, which can make an insulator a metal. A partly filled 4f shell has several states in r²SCAN, and a calculation can end in one that is up to 0.1 eV per atom above the lowest.", "r²SCAN can give a metal moments that are too large, or that the real one lacks, and can choose the wrong order.", "The moment on Ce is the spin alone, without the orbital moment, which opposes the spin and is usually larger."], "caution": "Some of these results are doubtful; see the notes after them.", "values": {"magnetic_order": "ferromagnetic", "kind_of_order_is_decided_in_this_method": false, "net_moment_μB_per_formula_unit": 1.0, "magnetisation_T": 0.083, "site_moments_μB": {"Ce": 0.54, "O1": -0.03, "O2": -0.03, "Se": -0.04}, "spin_polarisation_at_fermi_level_percent": 100, "whole_band_gap_of_the_insulating_spin_eV": 1.14, "list_of_orders": [{"order": "spins opposed in half of the Ce–Ce pairs at 3.75 Å, 3/4 at 3.92 Å and half at 7.13 Å", "energy_meV_per_magnetic_atom": -8.7}, {"order": "spins opposed in half of the Ce–Ce pairs at 3.75 Å, half at 3.92 Å and half at 7.13 Å", "energy_meV_per_magnetic_atom": -5.5}, {"order": "parallel spins", "energy_meV_per_magnetic_atom": 0}, {"order": "spins opposed in none of the Ce–Ce pairs at 3.75 Å, none at 3.92 Å and all at 7.13 Å", "energy_meV_per_magnetic_atom": 3.8}, {"order": "spins opposed in all of the Ce–Ce pairs at 3.75 Å, none at 3.92 Å and all at 7.13 Å", "energy_meV_per_magnetic_atom": 22}]}, "structure": {"cell": {"a": 3.924, "c": 9.109}, "sites": [["Ag", "1a", 0, 0, 0], ["Ce", "2g", 0, 0.5, 0.361], ["O", "1c", 0.5, 0.5, 0.5], ["O", "1d", 0, 0, 0.5], ["Se", "2g", 0, 0.5, 0.8023]], "relaxed_in": "r²SCAN", "starting_structure": "a guess, made by putting other elements into another crystal's structure, and relaxing or resizing it with learned potentials"}, "ground_state": {"method": "r²SCAN", "program": "dft", "energy_above_hull_meV_per_atom": 0}, "notes_on_the_results": {"notes": ["By their coarse meshes of k-points, the list's energies can be several meV off.", "The magnetic order is undecided, since an order that lay near or below parallel spins in rougher runs has no final run on this structure. The values are for the lowest that has one.", "This is the lowest state found from nine collinear starts. The list's distances and energies, per Ce, are from rougher runs with fewer k-points, on the structure to which parallel spins first relaxed. With the two compared states relaxed and with the full k-points, the best other state lies 5.5 meV per Ce higher. The list leaves out further states, from +11.4 up.", "Parallel spins gain 14.9 meV per Ce by a distortion that changes the crystal's symmetry, to which an opposed order led. Much of that gain may come from another filling of the f orbitals, and not from the atoms' moves.", "A distortion to a lower symmetry shifts atoms by up to 0.02 Å, which is averaged out in the structure that is given.", "Another order, which lay 5.5 meV per Ce below parallel spins in the rougher runs, has no final run on this state's structure. So their lead may be smaller.", "It is a half-metal, with its gap in the minority spin."]}}